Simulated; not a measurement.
{"formula": "Ra2SnTe2S2", "space_group": "P2_1/m", "property": "orbital make-up of the electronic states", "method": {"name": "r²SCAN+rVV10, with Löwdin's projections of the states", "program": "our DFT code", "known_error": "In our tests on 61 crystals, our DFT code and VASP agreed within 0.05 eV on a centre and 1 point on a share nine times in ten, but another choice of orbitals often changes a share by 10 to 60% of itself, and typically moves a centre by 0.1 eV, or by 0.3 for an early metal's d and 0.7 for a metal's p."}, "notes": ["Our DFT code projects the states on free atoms' orbitals, made orthogonal by Löwdin's method, and our own script averages over energy, so counts and shares are approximate.", "A shell's centre is the mean energy of the middle 80% of its filled states, over all its element's atoms, and its marks are the means around their 10% and 90% points. Its count includes its share of the bonds, so a formally empty shell has one too.", "Energies are from the valence-band top, and states are counted down to −17 eV. A shell may have gaps between its marks, so its centre is a mean and needn't be a level. Weight in a distant band can pull a mark far out, and the centre too.", "The shares of the highest filled and the lowest empty state are means over any states that are degenerate with them. Those within 0.3 eV can differ, since a flatter band nearby can outweigh that state.", "The rest of the states lies in shells that aren't named, such as most elements' outer s, or in no orbital, as between the atoms. Most metals' empty p shells aren't projected on, so their neighbours' counts and shares take in part of that weight.", "The empty d shell of Ra is projected on for the shares, and not for the counts.", "The d shell of Ra is wide enough to take in part of the neighbours' states, so its weight in the filled states can be too high.", "These states are calculated without spin–orbit coupling, which would split Sn 5p and Te 5p.", "The remaining notes are on the crystal's structure and ground state.", "Nearly all the compounds of Ra from which the hull is built are copies of like elements' compounds, so a missing competing phase is likelier than usual.", "The gap in r²SCAN+rVV10 is typically 20 to 30% too narrow, by our tests.", "With spin–orbit coupling a gap in r²SCAN+rVV10 is usually too narrow, so it needn't be nearer the real one than the gap without."], "structure": {"cell": {"a": 7.672, "b": 7.25, "c": 9.325, "beta": 107.74}, "sites": [["Ra", "2e", 0.2136, 0.25, 0.0564], ["Ra", "2e", 0.2041, 0.25, 0.549], ["Sn", "2e", 0.771, 0.25, 0.1911], ["Te", "2e", 0.6097, 0.25, 0.4133], ["Te", "2e", 0.6, 0.25, 0.8897], ["S", "4f", 0.0129, 0.4982, 0.7548]], "relaxed_in": "r²SCAN+rVV10", "starting_structure": "a guess, made by putting other elements into a known structure and scaling its cell"}, "values": {"filled_shells": {"Sn 5s": {"electrons_per_atom": 1.3, "centre_eV": -8.19, "lower_mark_eV": -13.2, "upper_mark_eV": -6.2}, "Sn 5p": {"electrons_per_atom": 2.3, "centre_eV": null, "lower_mark_eV": null, "upper_mark_eV": -2.5}, "Te 5s": {"electrons_per_atom": 1.8, "centre_eV": -10.18, "lower_mark_eV": -11.4, "upper_mark_eV": -7.2}, "Te 5p": {"electrons_per_atom": 4.9, "centre_eV": -1.46, "lower_mark_eV": -3.8, "upper_mark_eV": -0.6}, "S 3p": {"electrons_per_atom": 5.0, "centre_eV": -2.2, "lower_mark_eV": -4.3, "upper_mark_eV": -1.1}}, "shares_within_0.3_eV_of_the_valence_band_top_percent": {"Te 5p": 81, "S 3p": 13, "Ra 6d": 2, "the rest": 2}, "shares_within_0.3_eV_of_the_conduction_band_bottom_percent": {"Te 5p": 34, "Sn 5s": 24, "Ra 6d": 14, "S 3p": 9, "Sn 5p": 7, "Te 5s": 3, "the rest": 9}, "shares_of_the_highest_filled_state_percent": {"Te 5p": 82, "S 3p": 15, "Ra 6d": 1, "the rest": 2}, "shares_of_the_lowest_empty_state_percent": {"Te 5p": 32, "Sn 5s": 22, "Ra 6d": 19, "S 3p": 8, "Sn 5p": 7, "Te 5s": 2, "the rest": 9}}, "ground_state": {"method": "r²SCAN+rVV10", "program": "our DFT code", "energy_above_hull_meV_per_atom": 0, "magnetic_order": "none"}, "notes_on_the_results": {"notes": ["Part of Sn 5p lies far down, among the s bands, which pull its lower mark down to −12.0 eV, and can pull its centre too, which comes out at −5.13 eV, so neither is given as a value."]}, "run_times": {"this_property": ["Our DFT code, r²SCAN+rVV10 single point with density of states, 2 runs (14 atoms, 48 k-points, 448-point k-mesh for the density of states): 87 s to 1.9 min each on 16 vCPUs (Intel Xeon).", "Of these, the runs added for the analysis of the shells (methods run: r²SCAN+rVV10) used 30 vCPU-minutes.", "Of these, the runs added for the analysis of the band edges (methods run: r²SCAN+rVV10) used 23 vCPU-minutes.", "A calculation may also rest on runs that weren't added for it."]}}